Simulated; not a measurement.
{"reaction": "Ta(CH3)3Cl2 + Si2H6 → TaH(CH3)2Cl2 + CH3SiH2SiH3", "what": "Exchange of ligands in the gas: CH3 on Ta changes places with H on the Si of Si2H6.", "about": "One reaction of two uncharged molecules in the gas. The first is a precursor for atomic layer or chemical vapour deposition, a fragment of one or the product of its earlier exchanges, and the other a co-reactant, etchant, by-product or radical that it may meet. Such reactions run where doses overlap, and are only analogues of those on a surface. The reaction was listed by rule, so the same pair may react faster in another way, and its molecules may never have been made. Each is taken as a monomer, though some, such as BH3 and many of Al's, dimerise. Formulas show which atoms are joined, and no multiple bonds.", "method": {"program": "PySCF 2.15.1, in Gaussian basis sets with density fitting. Elements beyond Kr have scalar-relativistic core potentials, and lighter ones no relativity.", "search": "The learned potential OrbMol-v2 searched each molecule's shapes, conformers and spins. It sought the path from random guesses with the bonds half made, and by drawing the free molecules together, and followed each saddle down on both sides. Isomers of one complex are taken to interconvert freely.", "structures": "The lowest few forms of each molecule and the lowest path's saddles were relaxed in ωB97X-D3(BJ), in def2-TZVP with def2-SVP on C and H. So were that path's intermediates, and the reactants' complex and the deepest one where the potential binds them by over 34 kJ/mol, in one whole spin. That functional also gave the harmonic vibrations (by finite differences), the dipoles, the Mayer bond orders and the Hirshfeld charges, whose free atoms are spherical, spin-restricted Hartree–Fock ones.", "energies": "Single points on those structures in def2-TZVPD, with no counterpoise correction. ωB97M-V is the main method, and each molecule has the spin that is lowest in it. Open shells are unrestricted, and so is a singlet saddle, pair's complex or molecule with a partly filled d shell, where ωB97X-D3(BJ) finds that lower. Those states were tested for stability only in that functional, from which the others start. The d⁰ molecules of Cr, Ru and Os were tested too, unless a doubt says otherwise, but are taken as open shells only where all four functionals prefer that by 8 kJ/mol or more, since exact exchange favours it. Other singlet molecules are restricted and untested. r²SCAN has no exact exchange, and usually puts barriers too low. Spin–orbit coupling is left out, but for the levels of free O, OH and halogen atoms, which are from separate first-order PBE0 runs in our DFT code.", "CCSD(T)": "On restricted Hartree–Fock orbitals with a frozen core, in def2-TZVPP, plus MP2's change on going to def2-QZVPP. It isn't extrapolated to a complete basis. Transition metals' outer s and p shells, and the d shells of Ga to Br and In to I, are correlated in these valence bases with no counterpoise correction, which overbinds their saddles and complexes (by up to 26 kJ/mol, or 39%, in a few tests in MP2).", "thermal_terms": "Ideal gases at 1 bar, of rigid rotors with unscaled harmonic vibrations, each in one conformer. The entropy of modes under about 100 cm⁻¹ is damped by Grimme's formula. All the methods share these terms.", "rates": "Transition-state theory from the free reactants over each saddle, with Eckart's tunnelling. That is in series with their meeting, as hard spheres 5 Å across, and with the products' parting, by detailed balance with such a meeting (or for a single product, with its falling apart at kT/h). They're forward rates, in the limit of high pressure, with any complex in a steady state. An error of 10 kJ/mol changes one eightfold at 300 °C. The shared entropies' error can be tenfold too, and isn't in the spread."}, "known_errors": ["Against measurements on small molecules, ωB97M-V missed three of our five marks. Its reaction enthalpies are off by 7 kJ/mol on average (8%) in 27 cases with no transition metal, which passed, and by 20 (24%) in 14 with one, which missed. Its 16 rates of abstraction are off threefold on average, which passed. Its 12 other rates are off twentyfold, and their changes between like cases by 106%, which missed. The worst are its only two of transition metals: Ti(NMe2)4 with NH3 is ten million times too slow, for no known reason, and Fe(CO)4 with H2, which changes spin, 20,000 times too fast. Its 20 activation energies are off by 7 kJ/mol (42%), which missed. In that order CCSD(T), which lacks that Ti case, is off by 6%, 16%, elevenfold, eightfold and 21%. Four more cases have no calculated rate. Nearly all the rates are of silanes and germanes, and none is of Mo, W, Ru, Rh or Ir, nor of an exchange between centres, a silylation, an addition to an oxo or a transfer of O.", "In 47 random cases with a rate, most of them small, a separate search from other random starts gave one over ten times higher in 1 (2%), by 300,000 times, and over ten times lower in 2.", "DFT refines only the potential's lowest saddle for a stage, unless that fails. "], "molecules": {"Ta(CH3)3Cl2": {"spin": "singlet", "reacting_bonds": ["Ta–C 2.14 Å, order 1.10"], "charges_e": ["Ta +0.68"], "dipole_D": 0.05, "symmetry_number": 6}, "Si2H6": {"spin": "singlet", "reacting_bonds": ["Si–H 1.49 Å, order 0.95"], "charges_e": ["Si +0.20"], "dipole_D": 0.0, "symmetry_number": 6}, "TaH(CH3)2Cl2": {"spin": "singlet", "reacting_bonds": ["Ta–H 1.75 Å, order 0.98"], "charges_e": ["Ta +0.63"], "dipole_D": 1.78, "symmetry_number": 2}, "CH3SiH2SiH3": {"spin": "singlet", "reacting_bonds": ["Si–C 1.88 Å, order 1.11"], "charges_e": ["Si +0.23"], "dipole_D": 0.92, "symmetry_number": 1}}, "reaction_enthalpy_at_298_K_kJ_mol": {"ωB97M-V": -2.6, "PW6B95-D3(BJ)": -1.7, "PBE0-D3(BJ)": -3.6, "r²SCAN-D4": -1.2, "CCSD(T)": 1.7, "range": "5.3 kJ/mol, of values near zero", "signs": "too near zero to tell"}, "of_which_zero_point_kJ_mol": 3.5, "reaction_entropy_at_298_K_J_mol_K": 21.6, "ωB97M-V_reaction_free_energy_at_1_bar_kJ_mol": {"100 °C": -10.9, "200 °C": -13.3, "300 °C": -15.7, "400 °C": -18.1}, "paths": [{"whole_spin": "singlet", "tries": 128, "path": "The lowest found. A lower one may exist.", "stages": [{"saddle_between": "the reactants' complex and the products' complex, by descents on the potential, whose saddle is like this one", "imaginary_mode_cm-1": "235i", "enthalpy_over_the_free_reactants_at_298_K_kJ_mol": {"ωB97M-V": 111.9, "PW6B95-D3(BJ)": 101.7, "PBE0-D3(BJ)": 99.8, "r²SCAN-D4": 110.4, "range": "12.1 kJ/mol, 11% of their mean size", "signs": "agree"}, "of_which_zero_point_kJ_mol": 15.8, "entropy_at_298_K_J_mol_K": -185.9, "parting": ["Ta–C 2.36 Å, order 0.61", "Si–H 1.66 Å, order 0.36"], "forming": ["Ta–H 1.81 Å, order 0.51", "Si–C 2.22 Å, order 0.55"], "other_bonds_between_the_two": ["Ta–Si 2.85 Å, order 0.36"], "charge_on_the_first_reactants_atoms_e": 0.04, "structure_Å": "Ta 0.00 0.00 0.00; C 0.76 -0.85 2.06; H 0.88 -1.90 2.36; H 1.69 -0.64 1.48; H 0.80 -0.20 2.94; C -1.72 0.37 -1.23; H -1.87 -0.48 -1.92; H -2.65 0.54 -0.68; H -1.48 1.27 -1.83; C 0.61 -2.04 -0.47; H 0.22 -2.86 0.14; H 1.71 -2.14 -0.52; H 0.23 -2.17 -1.50; Cl -0.22 1.88 1.37; Cl 1.56 0.72 -1.55; Si -1.43 -1.20 2.16; H -1.11 -1.02 3.60; H -2.69 -0.41 2.05; H -1.40 -1.03 0.50; Si -1.90 -3.47 1.89; H -2.45 -3.75 0.53; H -2.89 -3.88 2.91; H -0.67 -4.29 2.07"}], "lowest_complexes_found": [{"what": "the reactants' complex", "enthalpy_over_the_free_reactants_at_298_K_kJ_mol": {"ωB97M-V": -9.2, "PW6B95-D3(BJ)": -13.1, "PBE0-D3(BJ)": -9.2, "r²SCAN-D4": -5.3, "range": "7.8 kJ/mol, 85% of their mean size", "signs": "agree"}, "entropy_at_298_K_J_mol_K": -132.5, "parting": ["Ta–C 2.14 Å, order 1.10", "Si–H 1.49 Å, order 0.91"], "forming": ["Ta–H 3.16 Å, order 0.04", "Si–C 3.62 Å, order 0.00"], "charge_on_the_first_reactants_atoms_e": 0.03}]}], "rates": {"°C": [100, 200, 300, 400], "log10_rate_constant_cm3_per_molecule_and_s": {"ωB97M-V": [-31.7, -28.2, -25.9, -24.3], "PW6B95-D3(BJ)": [-30.3, -27.1, -25.0, -23.5], "PBE0-D3(BJ)": [-30.1, -26.9, -24.8, -23.3], "r²SCAN-D4": [-31.5, -28.1, -25.8, -24.2], "range": [1.6, 1.3, 1.1, 1.0]}, "ωB97M-V_log10_chance_per_collision": [-22.2, -18.8, -16.5, -14.9], "ωB97M-V_limited_at_300_°C_by": "a saddle", "ωB97M-V_tunnelling_factor_at_the_highest_saddle": [1.0, 1.0, 1.0, 1.0]}, "run_times": ["search over shapes, conformers and spins, with the learned potential OrbMol-v2, 4 runs (8 to 15 atoms): 12 to 43 s each on 4 vCPUs (AMD EPYC, Intel Xeon).", "ωB97X-D3(BJ) relaxations and vibrations, and single points in four functionals, in PySCF, 2 runs (12 to 15 atoms): 304 to 556 s each on 8 vCPUs (AMD EPYC).", "ωB97X-D3(BJ) relaxations and vibrations, and single points in four functionals, in PySCF, 2 runs (8 to 11 atoms): 60 to 149 s each on 4 vCPUs (AMD EPYC).", "search for a reaction's path, with the learned potential OrbMol-v2, 2 runs (23 atoms): 794 to 950 s each on 16 vCPUs (AMD EPYC).", "ωB97X-D3(BJ) saddle search and vibrations, and single points in four functionals, in PySCF (23 atoms): 1,997 s on 16 vCPUs (AMD EPYC).", "ωB97X-D3(BJ) relaxation of a complex, its vibrations, and single points in four functionals, in PySCF (23 atoms): 1,425 s on 16 vCPUs (AMD EPYC).", "CCSD(T) in a triple-zeta basis, and MP2 in that and a quadruple-zeta one, in PySCF, 2 runs (12 to 15 atoms): 1,436 to 2,307 s each on 16 vCPUs (AMD EPYC).", "CCSD(T) in a triple-zeta basis, and MP2 in that and a quadruple-zeta one, in PySCF (8 atoms): 59 s on 4 vCPUs (AMD EPYC).", "CCSD(T) in a triple-zeta basis, and MP2 in that and a quadruple-zeta one, in PySCF (11 atoms): 127 s on 8 vCPUs (AMD EPYC)."]}